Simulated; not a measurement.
{"formula": "Fr3K(SeO3)2", "space_group": "P-3m1", "property": "relaxed structure and formation energy", "method": {"name": "r²SCAN", "program": "dft", "known_error": "On oxides and halides in our tests, it missed measured formation enthalpies by 0.07 eV per atom and volumes by 1% on average."}, "notes": ["A learned potential took the relaxation's first steps, and DFT finished it. No distortion of lower symmetry was looked for, except any that an order of spins or orbitals brings, so the crystal may be unstable against one.", "The values with spin–orbit coupling rest on a further run, with no atom moved. All the others leave it out.", "The hull is built from a list of measured and predicted phases of these elements, in the same method. Most of those were relaxed by a learned potential and then loosely by DFT, which in a few left the potential's cell as it was.", "A label such as Fr1 counts that element's sites, in the structure's order.", "Our list of phases has no other structure of this formula, so none was compared.", "Nearly all the compounds of Fr from which the hull is built are copies of like elements' compounds, so a missing competing phase is likelier than usual.", "Francium has no stable isotope, so this crystal is radioactive.", "The gap in r²SCAN is typically 20 to 30% too narrow, by our tests."], "values": {"formation_energy_eV_per_atom": -1.556, "energy_above_hull_meV_per_atom": 0, "band_gap_eV": 4.53, "gap_is_direct": false, "least_direct_gap_eV": 4.56, "density_g_per_cm3": 5.45, "volume_Å3_per_atom": 24.42, "magnetic_order": "none", "formation_energy_with_spin_orbit_eV_per_atom": -1.556, "band_gap_with_spin_orbit_eV": 4.51, "least_direct_gap_with_spin_orbit_eV": 4.54, "dimensions_of_bonding": 3, "is_polar": false, "nearest_neighbours_Å": {"Se–O": 1.7, "K–O": 2.78, "Fr–O": 3.21}, "neighbours": {"Fr1": "6 O at 3.21 Å", "Fr2": "9 O (6 at 3.30 and 3 at 3.33 Å), 5 Se (1 at 3.66, 3 at 3.92 and 1 at 4.32 Å) and 3 K at 3.97 Å", "K": "6 O at 2.78 Å [KO₆ octahedron]", "Se": "3 O at 1.70 Å and 8 Fr at 3.66 to 4.32 Å", "O": "1 Se at 1.70 Å, 1 K at 2.78 Å and 4 Fr (1 at 3.21, 2 at 3.30 and 1 at 3.33 Å)"}, "lowest_mixture_of_other_formulas": [{"formula": "Fr2SeO3", "space_group": "Pnma", "share_of_atoms": 0.75, "formation_energy_eV_per_atom": -1.528, "structure_is_by_analogy": true}, {"formula": "K2SeO3", "space_group": "P-3", "share_of_atoms": 0.25, "formation_energy_eV_per_atom": -1.605, "structure_is_by_analogy": true}], "energy_above_that_mixture_meV_per_atom": -9}, "structure": {"cell": {"a": 6.51, "c": 7.985}, "sites": [["Fr", "1a", 0, 0, 0], ["Fr", "2d", "1/3", "2/3", 0.3396], ["K", "1b", 0, 0, 0.5], ["Se", "2d", "1/3", "2/3", 0.7981], ["O", "6i", 0.1964, 0.8036, 0.7095]], "relaxed_in": "r²SCAN", "before_relaxation": {"source": "a guess, made by putting other elements into another crystal's structure, with its cell estimated from like compounds, by learned potentials and a fit to DFT's volumes", "space_group": "P-3m1", "cell": {"a": 6.551, "c": 8.008}, "sites": [["Fr", "1a", 0, 0, 0], ["Fr", "2d", "1/3", "2/3", 0.3413], ["K", "1b", 0, 0, 0.5], ["Se", "2d", "1/3", "2/3", 0.8031], ["O", "6i", 0.1949, 0.8051, 0.7116]]}}, "notes_on_the_results": {"notes": ["The formation energy is relative to bcc Fr (a calculated form, as the solid has never been made), bcc K, trigonal Se and O₂ molecules.", "The relaxed crystal is itself among the listed phases, one built by analogy with a form of Cs₃KSe₂O₆.", "No moments survive from a start with parallel spins.", "The band gap is indirect, from L to K. The least direct gap lies at A."]}, "run_times": {"relaxation_and_ground_state": ["The learned potential PET-MAD, first guess at the structure, which DFT may not use (12 atoms): 18 s on 4 vCPUs (AMD EPYC).", "r²SCAN single point, 3 runs (12 atoms): from 14 s (18 k-points) to 35 s (144 k-points) on 4 vCPUs, summing to 70 s.", "r²SCAN relaxation (12 atoms, 36 k-points, 6 steps): 78 s on 4 vCPUs (Intel Xeon).", "r²SCAN single point with band energies, 2 runs (12 atoms, 36 k-points): 35 s (bands at 59 k-points) and 41 s (bands at 53 k-points) on 4 vCPUs (Intel Xeon).", "r²SCAN+SOC single point with band energies (12 atoms, 18 k-points, bands at 10 k-points): 18 s on 16 vCPUs (AMD EPYC).", "Together these used 21 vCPU-minutes."]}}